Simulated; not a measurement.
{"formula": "BaAgB9O15", "space_group": "R3c", "property": "lattice thermal conductivity", "of": {"temperature_K": 300}, "method": {"name": "the phonons' Boltzmann equation with three-phonon, four-phonon and isotope scattering, and wave-like tunnelling between branches, on forces from r²SCAN", "program": "The DFT code, and phono3py 4.13, with our own scripts for the force constants, the four-phonon rates and the isotopes' scattering", "known_error": "In our test of r²SCAN near 300 K on 44 crystals that are bonded in three dimensions, it lay typically 13% above single crystals' measured values and 50% above polycrystals', and one in ten was off by a factor of 2. Our first tests had four-phonon rates from the quartic constants alone. With this record's method, on r²SCAN's or r²SCAN+rVV10's forces from the DFT code, 68 crystals' conductivities near 300 K lay a median of 12% above their measured values, and missed them by a factor of 1.3 on average. Most of those have no molecular ion."}, "notes": ["The crystal is taken as perfectly ordered, and any mixing of its elements on one kind of site, as in a solid solution, would usually lower the conductivity, and greatly if their masses differ widely.", "The conductivity is a mean over directions, for the perfect lattice as it is at 0 K, whether or not that survives to this temperature.", "The force constants were fitted to the forces in 48 randomly displaced supercells, with Born charges found by perturbation theory with r²SCAN.", "The strongest bonds set the cubic forces' share, which says little of a loosely held atom.", "The carriers' medians are weighted by the heat that each mode carries, and that of the free path needn't be the product of the other two. These medians follow whichever modes still carry the heat, so more scattering can raise them.", "The carriers' speed along a direction is only its part that way, and the figures that name no direction are of the mean.", "Branches are counted from the lowest at each wavevector.", "The phonons' mesh has 225 wavevectors, and a listed mode's share of the heat is that of all its equivalent wavevectors together. The modes nearest Γ also stand for the longer waves that the mesh misses, so their shares, and those of the lowest frequencies, depend on the mesh.", "Tunnelling between branches is in the conductivity, and is left out of the shares of the heat and of the medians.", "Wavevectors q are in the reciprocal axes of the conventional cell.", "The remaining notes are on the crystal's structure and ground state.", "r²SCAN puts Cu's and Ag's filled d levels too high, so such a compound's gap is typically 0.8 to 1.5 eV too narrow, and can close."], "values": {"conductivity_W_per_m_K": 2.0, "conductivity_by_axis_W_per_m_K": {"a": 1.1, "b": 1.1, "c": 3.7}, "isotopically_pure_conductivity_W_per_m_K": 2.0, "conductivity_in_100_nm_grains_W_per_m_K": 1.8, "conductivity_by_axis_within_one_100_nm_grain_W_per_m_K": {"a": 0.99, "b": 0.99, "c": 3.5}, "frequency_below_which_heat_is_carried_in_100_nm_grains_cm-1": {"50%": 262, "90%": 629}, "percent_of_heat_by_the_lowest_three_branches_in_100_nm_grains": 18, "lattice_thermal_diffusivity_mm2_per_s": 1.1, "isochoric_heat_capacity_MJ_per_m3_K": 1.78, "heat_carriers": {"median_free_path_nm": null, "median_speed_km_per_s": 2.7, "median_lifetime_ps": null, "percent_of_heat_capacity_that_carries_half_the_heat": null}, "heat_carriers_along_the_best_direction": {"median_speed_km_per_s": 2.5, "median_lifetime_ps": null, "percent_of_heat_capacity_that_carries_half_the_heat": null}, "heat_carriers_along_the_worst_direction": {"median_speed_km_per_s": 1.6, "median_lifetime_ps": null, "percent_of_heat_capacity_that_carries_half_the_heat": null}, "frequency_below_which_heat_is_carried_cm-1": {"50%": 252, "90%": 624}, "percent_of_heat_by_frequency_cm-1": {"0 to 100": 31, "100 to 200": 8, "200 to 300": 23, "300 to 400": 8, "400 to 500": 6, "500 to 600": 10, "600 to 700": 7, "700 to 800": 2, "800 to 900": 3, "over 900": 2}, "percent_of_heat_by_branch": {"1": 10, "2": 10, "3": 3, "4": 3, "5": 1, "6": 0, "7 to 156": 73}, "modes_that_carry_the_most_heat": [{"branch": 1, "at": "q = (1/5, 0, 0)", "equivalent_wavevectors": 6, "frequency_cm-1": 17, "speed_km_per_s": 3.1, "lifetime_ps": null, "percent_of_heat": null}, {"branch": 2, "at": "q = (1/5, 0, 0)", "equivalent_wavevectors": 6, "frequency_cm-1": 19, "speed_km_per_s": 2.9, "lifetime_ps": null, "percent_of_heat": null}, {"branch": 2, "at": "q = (1/5, 0, 1/3)", "equivalent_wavevectors": 6, "frequency_cm-1": 23, "speed_km_per_s": 2.7, "lifetime_ps": null, "percent_of_heat": null}, {"branch": 1, "at": "q = (1/5, 0, 1/3)", "equivalent_wavevectors": 6, "frequency_cm-1": 17, "speed_km_per_s": 2.4, "lifetime_ps": null, "percent_of_heat": null}, {"branch": 3, "at": "q = (1/5, 0, 0)", "equivalent_wavevectors": 6, "frequency_cm-1": 32, "speed_km_per_s": 3.8, "lifetime_ps": null, "percent_of_heat": null}, {"branch": 2, "at": "q = (0, 1/5, 1/3)", "equivalent_wavevectors": 6, "frequency_cm-1": 31, "speed_km_per_s": 2.5, "lifetime_ps": null, "percent_of_heat": null}, {"branch": 1, "at": "q = (0, 1/5, 1/3)", "equivalent_wavevectors": 6, "frequency_cm-1": 21, "speed_km_per_s": 2.4, "lifetime_ps": null, "percent_of_heat": null}, {"branch": 1, "at": "q = (0, 0, 1/3)", "equivalent_wavevectors": 2, "frequency_cm-1": 20, "speed_km_per_s": 2.9, "lifetime_ps": null, "percent_of_heat": null}], "heat_capacity_weighted_anharmonic_linewidth_percent_of_frequency": 3.0, "cubic_forces_at_classical_thermal_displacements_percent_of_harmonic": 12, "four_phonon_percent_of_heat_carrying_phonons_scattering": 9, "tunnelling_percent_of_conductivity": 31}, "structure": {"cell": {"a": 11.238, "c": 17.462}, "sites": [["Ag", "6a", 0, 0, 0.009], ["Ba", "6a", 0, 0, 0.2153], ["B", "18b", 0.0539, 0.4504, 0.0374], ["B", "18b", 0.1075, 0.3351, 0.7636], ["B", "18b", 0.1188, 0.3804, 0.1528], ["O", "18b", 0.0082, 0.2522, 0.1481], ["O", "18b", 0.0866, 0.4097, 0.3804], ["O", "18b", 0.094, 0.5353, 0.976], ["O", "18b", 0.1507, 0.4744, 0.0936], ["O", "18b", 0.2041, 0.4272, 0.2143]], "relaxed_in": "r²SCAN", "starting_structure": "a guess, made by putting other elements into another crystal's structure, and relaxing or resizing it with learned potentials"}, "ground_state": {"method": "r²SCAN", "program": "dft", "energy_above_hull_meV_per_atom": 0, "magnetic_order": "none"}, "notes_on_the_results": {"notes": ["The isotopes' scattering is by Tamura's formula, with each atom's density of modes from our own sum over 6,410 wavevectors, in place of phono3py's widths.", "The four-phonon rates are our own sum of the golden rule. Beside the quartic constants, their amplitude has the cubic ones in second order, which cancel much of the quartic term where stiff bonds swing.", "Resonances, which the three-phonon rates already count, are subtracted from the four-phonon ones, and a rate that then falls below zero is set to zero.", "The conductivity along c may not be converged, since the mesh of phonons has no more wavevectors along c than the coarser one that checks it.", "In a piezoelectric crystal single modes' lifetimes are sensitive to the dynamical quadrupoles, which are left out. So the listed modes have no lifetimes or shares of the heat, and only the speed is given for the carriers.", "The conductivity would be 8% higher without four-phonon scattering, and unchanged in the relaxation-time approximation.", "Our own correction for the longest sound waves, which phono3py's mesh samples poorly, gives 5% of the conductivity.", "The grains' walls are taken to scatter every phonon. The conductivity in grains includes 0.60 W/(m K) of tunnelling, which was calculated again with the walls' scattering added to the modes' widths. The values by axis within one grain include tunnelling.", "Tunnelling isn't calculated again for the mean values without four-phonon scattering and with one isotope of each element, but is held at 0.60 W/(m K).", "By the fitted force constants, the lowest optical mode at Γ is 38 cm⁻¹, moving the atoms mostly along c, with 88% of its kinetic energy on Ag; and the lowest mode of the waves that double the cell, at q = (1/2, 0, 1/2), is 31 cm⁻¹, with 49% of its kinetic energy on Ag, 24% on O and 19% on Ba. Under 40 cm⁻¹ the fit can be off by tens of cm⁻¹, and can hide a weak instability. A mode can be low because its atoms are heavy, so these shares needn't show which atom is held most loosely.", "A separate calculation of its harmonic spectrum, by frozen waves, found no imaginary mode at its own wavevectors."]}, "run_times": {"this_property": ["Drawing of randomly displaced supercells: 6 s on 4 vCPUs (AMD EPYC).", "r²SCAN single point, 52 runs: from 12 s (156 atoms, 2 k-points) to 57 s (260 atoms, 4 k-points) on 16 vCPUs, summing to 22 min.", "r²SCAN DFPT permittivity and Born charges with their ground state (52 atoms, 3×3×3 k-mesh, further k-points of its own for the field's response): 37 s on 16 vCPUs (AMD EPYC).", "phono3py and our own script, phonon Boltzmann transport with three-phonon scattering and randomly sampled four-phonon processes, after a fit of force constants to given forces (52 atoms, 225 three-phonon q-points): 33 min on 16 vCPUs (AMD EPYC).", "Together these used 15 vCPU-hours."]}}